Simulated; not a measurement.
{"step": "MoCl4* + Si* → MoCl3* + SiCl*", "face": "tetragonal MoSi₂(112)", "method": "r²SCAN+rVV10 single points in two plane-wave PAW programs, our DFT code and VASP 6.6.1 (at 600 eV, mostly on its GW or hard potentials, with real-space projectors and from a rough start in RPBE), on a saddle and the minima on its two sides, as rev-vdW-DF2 made them from a learned potential's path. They share the slab of 84 atoms, the k-mesh and the smearing. Both values are without spin, so that they can be compared. rev-vdW-DF2 found no moment at the saddle, though r²SCAN may have a lower, magnetic state. The minima needn't be the lowest states of the reactants and products, and a star marks what is adsorbed. This tests the programs, and says nothing of the functional's own error.", "bonded": {"before": "Mo to 1 Mo and 2 Si; Cl to 1 Si (×2); Si to 2 Mo and 4 Si", "top": "Mo to 1 Mo and 3 Si; Cl to 1 Si (×2); Si to 3 Si", "after": "Mo to 1 Mo and 3 Si; Cl to 1 Si (×2); Si to 3 Si"}, "top_above_the_minimum_before_it_eV": {"our DFT code": 0.787, "VASP": 0.779, "difference": "0.008 eV, 1.0% of their mean size"}, "top_above_the_minimum_after_it_eV": {"our DFT code": 0.544, "VASP": 0.556, "difference": "0.012 eV, 2.2% of their mean size"}, "run_times": ["r²SCAN+rVV10 single point on a slab in our DFT code, with a search for lower electronic states, 3 runs (90 atoms): 129 to 151 s each on 16 vCPUs (AMD EPYC)."]}